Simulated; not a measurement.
{"material": "Im-3m Fe(110) on R-3m KDyS₂(10-14)", "family": "metals on semiconductors and insulators", "design": {"substrate": "KDyS2", "film": "Fe", "fit": 1}, "method": "One abrupt interface between two stoichiometric slabs in vacuum, at 0 K, with the film strained to the substrate. Indices are on the axes of each space group's standard setting. Each crystal was relaxed beforehand in r²SCAN+rVV10 in VASP. The learned potential PET-MAD ranked its faces and endings, and with D3 chose the arrangement, and but for magnetic metals and some other magnets set the film's thinning and inner displacements and each slab's far face, which DFT holds as they are. r²SCAN+rVV10 in our DFT code (PAW, 480 eV, dipole correction) relaxed up to 6 Å on each side of the interface, and the same atoms of each slab alone, for up to three pairs of endings. The values are those of the pair with the highest work of separation less the cost of its two cuts, which is the potential's less what the bare slabs gain in DFT. Band edges are those of the unstrained bulk crystals in HSE06, plus any spin–orbit shift from r²SCAN in VASP, lined up by the atoms' potentials in each slab's middle, and followed to the interface along any field there.", "check_against_measurements": {"summary": "The barriers were compared with published measurements on 249 pairs, whatever face was measured and with a pair's two barriers related by its measured gap, and were 0.45 eV off for electrons and 0.53 for holes (root mean square), with the largest misses on wide gaps. Their differences between two substrates under one metal beat predicting none, though for electrons only narrowly without the gaps of over 5 eV, but those between two metals on one substrate didn't: they were 0.44 eV off against 0.38, though 70% of those measured at 0.2 eV or more had the right sign. The works were compared with those of 62 pairs, mostly from liquid drops on ceramics or glass and then raised by 28% (the median by which the solid metals' calculated surface energies exceed their liquids' measured surface tensions), and were 0.76 J/m² too high on average, most of all on nitrides, SiC and diamond, and their differences were worse than predicting none (1.04 against 0.54 J/m²). The dipole is unchecked. Where two metals' barriers were calculated to differ by 0.65 eV or more, the measured difference was typically a third of that, so a ranking of metals is the calculation's, and may not hold in real contacts. The 25 electron barriers that were calculated at 0.6 eV or less, with 1.5 eV or more for holes, were 0.5 eV too low on average. About a fifth of the library was added after this comparison: most of its magnets, ordered alloys and semimetals, every crystal of over 24 atoms, and those with Pr, Nd or a noble gas. Eleven electron barriers with those metals, seven of them Cr's, were then 0.77 eV off, or 0.43 without Cr on BN, which was 2.2 eV too low. Three more were stopped unfinished.", "properties": {"electron barrier": {"bar": "missed, with an error in a change of substrate of 0.63 eV, against a bar of 0.40 and 1.31 for predicting no change", "least_change_taken_as_resolved": "0.65 eV"}, "hole barrier": {"bar": "missed, with an error in a change of substrate of 0.80 eV, against a bar of 0.40 and 1.71 for predicting no change", "least_change_taken_as_resolved": "0.8 eV"}}, "failed": {"a barrier's change between two metals on one substrate": "an error of 0.44 eV, against a bar of 0.40 and 0.38 for predicting no change", "work of separation": "an error in a change of 1.04 J/m², against a bar of 0.45 and 0.54 for predicting no change"}}, "known_limit": "Against measurements of liquid metals on crystals with a gap, this method's works of separation did worse than predicting no change. They are those of ideal, clean faces, and can be many times the measured ones, above all on diamond, SiC and nitrides. Where our DFT code holds a lanthanide's 4f shell in the core, it uses pslibrary's PAW files with an added f projector. That projector was set by agreement with VASP, so a repeat in VASP isn't wholly independent.", "warnings": ["The 4f electrons of Dy are held in the core, as for a trivalent atom, by pslibrary's PAW files with an added f projector that was set by agreement with VASP.", "Nothing tests how far the two crystals would react in time, or whether this interface could be grown. Other faces, endings or oxygen contents can give very different values."], "substrate": {"formula": "KDyS2", "space_group": "R-3m", "lattice_lengths_A": [4.018, 4.018, 21.822], "face": "(10-14)", "cells_in_the_ending": 1, "outer_planes_before_relaxing": "KDyS, S at 0.4 Å, KDyS at 3.1 Å", "on_the_relaxed_bare_face": "each element's outermost atom lies at a depth of 0.0 Å for K, 0.0 Å for S and 0.4 Å for Dy", "hse06_gap_eV": 3.16, "r2scan_rvv10_gap_without_spin_orbit_coupling_eV": 2.63, "spin_orbit_coupling_included": true, "bare_ionisation_energy_eV": 5.37, "bare_electron_affinity_eV": 2.21}, "film": {"formula": "Fe", "space_group": "Im-3m", "lattice_lengths_A": [2.855, 2.855, 2.855], "face": "(110)", "cells_in_the_ending": 1, "outer_planes_before_relaxing": "Fe, Fe at 2.0 Å", "note": "The lattice lengths are the unstrained crystal's, and the bare levels the strained film's.", "bare_work_function_eV": 5.02}, "fit": "6 cells of Fe(110) on 1 of KDyS₂(10-14), with [1-10] along [1-210], in 34.7 Å² and 64 atoms; the film is strained by +0.7% and −0.5% in the plane and −0.1% along its normal", "values": {"electron_barrier_eV": 0.64, "hole_barrier_eV": 2.52, "work_of_separation_J_per_m2": 1.45, "shortest_distance_across_A": 2.37, "interface_dipole_eV": 2.16}, "standard_errors": {}, "definitions": {"electron_barrier_eV": "The substrate's conduction edge less the Fermi level.", "hole_barrier_eV": "The Fermi level less the substrate's valence edge.", "work_of_separation_J_per_m2": "The energy to part the interface into two relaxed slabs, with the film still strained.", "shortest_distance_across_A": "The shortest distance between an atom of the substrate and one of the film.", "interface_dipole_eV": "How far joining raises the film's levels against the substrate's, from where a common vacuum level puts them."}, "search": ["the learned potential PET-MAD, with D3's dispersion, relaxed 32 placings, and has a work of separation of 1.56 J/m² for this one", "KDyS₂ ends, before relaxing and in one cell of its face, in KDyS, S at 0.4 Å, KDyS at 3.1 Å", "the potential has no spin, and was given Y in place of Dy and Cr in place of Fe", "in the search, ferromagnetic Fe kept its bulk's structure throughout"], "other_endings": [], "bonding": "shortest distance across 2.37 Å (Fe–S, the film's atom first); contacts within 1.17 times their covalent radii and 0.7 Å of both atoms' shortest: Fe–S 14.4 per nm² at 2.37–2.76 Å, Fe–Dy 5.8 per nm² at 2.77–3.25 Å, Fe–K 2.9 per nm² at 3.05 Å", "structure": {"cell_A": [[4.018, 0.0, 0.0], [0.0, 8.628, 0.0], [0.0, 0.0, 44.8]], "symbols": "S K Dy S S K Dy S S K Dy S S K Dy S S K Dy S S K Dy S S K Dy S Fe Fe Fe Fe Fe Fe Fe Fe Fe Fe Fe Fe Fe Fe Fe Fe Fe Fe Fe Fe Fe Fe Fe Fe Fe Fe Fe Fe Fe Fe Fe Fe Fe Fe Fe Fe", "substrate_atoms": 28, "positions_from_the_learned_potential_A": [[2.01, 8.45, 7.08], [0.01, 5.97, 7.08], [4.02, 1.56, 7.46], [2.01, 3.48, 7.43], [0.0, 1.69, 10.11], [2.01, 7.85, 10.18], [2.01, 3.6, 10.18], [4.02, 5.45, 10.36], [2.01, 3.58, 12.96], [0.0, 1.14, 13.14], [0.0, 5.46, 13.14], [2.01, 7.33, 13.32], [0.0, 5.45, 15.89], [2.01, 3.01, 16.07], [2.01, 7.33, 16.07], [0.0, 0.57, 16.25], [2.01, 7.33, 18.82], [0.0, 4.88, 19.01], [0.0, 0.57, 19.01], [2.01, 2.44, 19.19], [4.02, 0.53, 21.74], [2.01, 6.72, 21.89], [2.01, 2.43, 21.96], [4.02, 4.33, 22.24], [2.01, 2.21, 24.67], [0.01, 8.47, 24.68], [0.0, 4.0, 25.02], [2.02, 6.08, 25.82], [2.0, 0.33, 37.72], [2.0, 7.52, 35.71], [2.0, 0.33, 33.69], [2.0, 7.52, 31.67], [2.0, 0.33, 29.66], [2.0, 7.52, 27.64], [4.01, 1.76, 37.72], [4.01, 0.33, 35.71], [4.01, 1.76, 33.69], [4.01, 0.33, 31.67], [4.01, 1.76, 29.66], [4.01, 0.33, 27.64], [2.0, 3.2, 37.72], [2.0, 1.76, 35.71], [2.0, 3.2, 33.69], [2.0, 1.76, 31.67], [2.0, 3.2, 29.66], [2.0, 1.76, 27.64], [4.01, 4.64, 37.72], [4.01, 3.2, 35.71], [4.01, 4.64, 33.69], [4.01, 3.2, 31.67], [4.01, 4.64, 29.66], [4.01, 3.2, 27.64], [2.0, 6.08, 37.72], [2.0, 4.64, 35.71], [2.0, 6.08, 33.69], [2.0, 4.64, 31.67], [2.0, 6.08, 29.66], [2.0, 4.64, 27.64], [4.01, 7.52, 37.72], [4.01, 6.08, 35.71], [4.01, 7.52, 33.69], [4.01, 6.08, 31.67], [4.01, 7.52, 29.66], [4.01, 6.08, 27.64]], "relaxed_positions_A": [[2.01, 8.45, 7.08], [0.01, 5.97, 7.08], [4.02, 1.56, 7.46], [2.01, 3.48, 7.43], [0.0, 1.69, 10.11], [2.01, 7.85, 10.18], [2.01, 3.6, 10.18], [4.02, 5.45, 10.36], [2.01, 3.58, 12.96], [0.0, 1.14, 13.14], [0.0, 5.46, 13.14], [2.01, 7.33, 13.32], [0.0, 5.45, 15.89], [2.01, 3.01, 16.07], [2.01, 7.33, 16.07], [0.0, 0.57, 16.25], [2.01, 7.33, 18.82], [0.0, 4.88, 19.01], [0.0, 0.57, 19.01], [2.01, 2.44, 19.19], [4.02, 0.52, 21.72], [2.01, 6.7, 21.97], [2.01, 2.41, 21.96], [4.02, 4.28, 22.27], [2.01, 2.14, 24.66], [-0.0, 8.4, 24.69], [-0.0, 3.95, 25.08], [2.01, 5.99, 25.6], [2.0, 0.38, 37.65], [2.0, 7.57, 35.63], [2.0, 0.38, 33.62], [2.0, 7.57, 31.59], [2.0, 0.4, 29.51], [2.01, 7.61, 27.51], [4.01, 1.82, 37.65], [4.01, 0.38, 35.63], [4.01, 1.82, 33.62], [4.01, 0.37, 31.6], [4.01, 1.81, 29.63], [4.01, 0.44, 27.67], [2.0, 3.25, 37.65], [2.0, 1.82, 35.63], [2.0, 3.25, 33.62], [2.0, 1.81, 31.6], [2.0, 3.24, 29.56], [2.01, 1.9, 27.15], [4.01, 4.69, 37.65], [4.01, 3.25, 35.63], [4.01, 4.69, 33.62], [4.01, 3.26, 31.61], [4.01, 4.74, 29.62], [4.01, 3.25, 27.76], [2.0, 6.13, 37.65], [2.0, 4.69, 35.63], [2.0, 6.13, 33.62], [2.0, 4.7, 31.6], [2.0, 6.14, 29.55], [2.01, 4.65, 27.55], [4.01, 7.57, 37.65], [4.01, 6.13, 35.63], [4.01, 7.57, 33.62], [4.01, 6.14, 31.61], [4.01, 7.54, 29.56], [4.01, 6.14, 27.48]], "largest_force_eV_per_A": 0.067}, "run_times": ["structure search with the learned potential PET-MAD and D3 (64 atoms): 80 s on 16 vCPUs (Intel Xeon).", "r²SCAN+rVV10 potentials and edges of a bulk crystal in our DFT code (4 atoms): 7 s on 16 vCPUs (AMD EPYC).", "HSE06 band edges of a bulk crystal in our DFT code (4 atoms): 57 s on 16 vCPUs (AMD EPYC).", "r²SCAN+rVV10 relaxation of a slab in our DFT code, 3 runs (28 to 64 atoms): 22 to 587 s each on 16 vCPUs (AMD EPYC).", "r²SCAN+rVV10 single point of a slab in our DFT code, 3 runs (28 to 64 atoms): 21 to 448 s each on 16 vCPUs (AMD EPYC)."]}